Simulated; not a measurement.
{"formula": "Fr2PaOCl5", "space_group": "I4mm", "property": "effective masses", "method": {"name": "r²SCAN+rVV10 without spin–orbit coupling or phonons, as the bare bands' conductivity masses, averaged over each edge's carriers at 300 K", "program": "The DFT code and BoltzTraP2 26.3.1"}, "notes": ["A carrier's mass is the harmonic mean over directions.", "The distance to the next band is the least at one k-point, among the states within 0.1 eV of the edge.", "A density-of-states mass gives the effective density of states at 300 K, and can lie under the conductivity mass where a band isn't parabolic.", "Values are capped at 50 mₑ. A heavier mass is only rough, and the interpolation's noise can make it far too light.", "In reality an actinide's 5f bands are much changed by spin–orbit coupling and by correlation, which are left out, so the figures for any edge that is made of them are only a rough guide.", "Coordinates of k are in the reciprocal axes of the conventional cell.", "The remaining notes are on the crystal's structure and ground state.", "Nearly all the compounds of Fr from which the hull is built are copies of like elements' compounds, so a missing competing phase is likelier than usual.", "Few compounds of Pa have been made, so a missing competing phase is likelier than usual.", "Where empty 5f levels set the gap, that in r²SCAN+rVV10 can be far narrower than a hybrid functional's, and we haven't tested it against measurement.", "With spin–orbit coupling a gap in r²SCAN+rVV10 is usually too narrow, so it needn't be nearer the real one than the gap without."], "caution": "Some of these results are doubtful; see the notes after them.", "values": {"electron_mass_mₑ": "over 50", "electron_masses_by_direction_mₑ": {"in the ab plane": "over 50", "along c": "over 50"}, "electron_density_of_states_mass_mₑ": 27, "effective_density_of_conduction_states_at_300_K_per_cm3": 3.6e+21, "conduction_bottom_at": "Γ", "distance_to_the_next_conduction_band_eV": 0.2, "hole_mass_mₑ": 11, "hole_masses_by_direction_mₑ": {"in the ab plane": 15, "along c": 7.0}, "hole_density_of_states_mass_mₑ": 14, "effective_density_of_valence_states_at_300_K_per_cm3": 1.4e+21, "valence_top_at": "near k = (0.2, 0.2, 1)", "distance_to_the_next_valence_band_eV": 0.07}, "structure": {"cell": {"a": 7.483, "c": 10.43}, "sites": [["Fr", "4b", 0, 0.5, 0], ["Pa", "2a", 0, 0, 0.2376], ["O", "2a", 0, 0, 0.0611], ["Cl", "2a", 0, 0, 0.4903], ["Cl", "8c", 0.2511, 0.2511, 0.2507]], "relaxed_in": "r²SCAN+rVV10", "starting_structure": "a guess, made by putting other elements into a known structure and scaling its cell"}, "ground_state": {"method": "r²SCAN+rVV10", "program": "dft", "energy_above_hull_meV_per_atom": 0, "magnetic_order": "none"}, "notes_on_the_results": {"notes": ["Electrons, whose edge lies at Γ: 350 mₑ in the ab plane and 500 along c, with a harmonic mean of 390. Their density-of-states mass, with all bands and valleys, is 27.2 mₑ. At the edge's own wavevector, the next band lies 0.25 eV higher. Among the states within 0.1 eV of the edge, that vertical distance falls to about 0.20 eV.", "HSE06 puts the valence top at Γ, so the holes' masses may differ from these.", "With spin–orbit coupling the conduction bottom is at a point near k = (0.25, 0.25, 0), so the electrons' masses may differ from these."], "on_the_method": {"known_error": "We have no test on bands as narrow as its electrons' and holes', whose masses depend strongly on the functional, and whose real carriers often hop as small polarons."}}, "run_times": {"this_property": ["r²SCAN+rVV10 single point with band energies, 2 runs (9 atoms, 3×3×3 k-mesh): 21 s (bands at 1 k-point) and 54 s (bands at 27 k-points) on 4 vCPUs (Intel Xeon).", "r²SCAN+rVV10 single point with band energies, 3 runs (9 atoms, 3×3×3 k-mesh): from 13 s (bands at 141 k-points) to 56 s (bands at 320 k-points) on 16 vCPUs, summing to 91 s.", "BoltzTraP2, band interpolation and Boltzmann transport (9 atoms, 8 bands, 128 irreducible k-points): 6 s on 4 vCPUs (Intel Xeon).", "Together these used 30 vCPU-minutes."]}}